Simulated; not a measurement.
{"material": "R-3m PtCoO₂(0001) on R-3c Al₂O₃(0001)", "family": "metals on semiconductors and insulators", "design": {"substrate": "Al2O3", "film": "PtCoO2", "fit": 1}, "method": "One abrupt interface between two stoichiometric slabs in vacuum, at 0 K, with the film strained to the substrate. Indices are on the axes of each space group's standard setting. Each crystal was relaxed beforehand in r²SCAN+rVV10 in VASP. The learned potential PET-MAD ranked its faces and endings, and with D3 chose the arrangement, and but for magnetic metals and some other magnets set the film's thinning and inner displacements and each slab's far face, which DFT holds as they are. r²SCAN+rVV10 in our DFT code (PAW, 480 eV, dipole correction) relaxed up to 6 Å on each side of the interface, and the same atoms of each slab alone, for up to three pairs of endings. The values are those of the pair with the highest work of separation less the cost of its two cuts, which is the potential's less what the bare slabs gain in DFT. Band edges are those of the unstrained bulk crystals in HSE06, plus any spin–orbit shift from r²SCAN in VASP, lined up by the atoms' potentials in each slab's middle, and followed to the interface along any field there.", "check_against_measurements": {"summary": "The barriers were compared with published measurements on 249 pairs, whatever face was measured and with a pair's two barriers related by its measured gap, and were 0.45 eV off for electrons and 0.53 for holes (root mean square), with the largest misses on wide gaps. Their differences between two substrates under one metal beat predicting none, though for electrons only narrowly without the gaps of over 5 eV, but those between two metals on one substrate didn't: they were 0.44 eV off against 0.38, though 70% of those measured at 0.2 eV or more had the right sign. The works were compared with those of 62 pairs, mostly from liquid drops on ceramics or glass and then raised by 28% (the median by which the solid metals' calculated surface energies exceed their liquids' measured surface tensions), and were 0.76 J/m² too high on average, most of all on nitrides, SiC and diamond, and their differences were worse than predicting none (1.04 against 0.54 J/m²). The dipole is unchecked. Where two metals' barriers were calculated to differ by 0.65 eV or more, the measured difference was typically a third of that, so a ranking of metals is the calculation's, and may not hold in real contacts. The 25 electron barriers that were calculated at 0.6 eV or less, with 1.5 eV or more for holes, were 0.5 eV too low on average. About a fifth of the library was added after this comparison: most of its magnets, ordered alloys and semimetals, every crystal of over 24 atoms, and those with Pr, Nd or a noble gas. Eleven electron barriers with those metals, seven of them Cr's, were then 0.77 eV off, or 0.43 without Cr on BN, which was 2.2 eV too low. Three more were stopped unfinished.", "properties": {"electron barrier": {"bar": "missed, with an error in a change of substrate of 0.63 eV, against a bar of 0.40 and 1.31 for predicting no change", "least_change_taken_as_resolved": "0.65 eV"}, "hole barrier": {"bar": "missed, with an error in a change of substrate of 0.80 eV, against a bar of 0.40 and 1.71 for predicting no change", "least_change_taken_as_resolved": "0.8 eV"}}, "failed": {"a barrier's change between two metals on one substrate": "an error of 0.44 eV, against a bar of 0.40 and 0.38 for predicting no change", "work of separation": "an error in a change of 1.04 J/m², against a bar of 0.45 and 0.54 for predicting no change"}}, "known_limit": "Against measurements of liquid metals on crystals with a gap, this method's works of separation did worse than predicting no change. They are those of ideal, clean faces, and can be many times the measured ones, above all on diamond, SiC and nitrides. Our DFT code often warns that a k-mesh, which is shifted off Γ, lacks the crystal's symmetry. For 107 bulk crystals with that warning, the HSE06 gaps were within 0.1 eV of VASP's. Its effect on the slabs is untested.", "warnings": ["Nothing tests how far the two crystals would react in time, or whether this interface could be grown. Other faces, endings or oxygen contents can give very different values."], "substrate": {"formula": "Al2O3", "space_group": "R-3c", "lattice_lengths_A": [4.749, 4.749, 12.952], "face": "(0001)", "cells_in_the_ending": 1, "outer_planes_before_relaxing": "Al, O₃ at 0.8 Å, Al at 1.7 Å, Al at 2.2 Å", "on_the_relaxed_bare_face": "each element's outermost atom lies at a depth of 0.0 Å for Al and 0.2 Å for O", "hse06_gap_eV": 8.2, "r2scan_rvv10_gap_without_spin_orbit_coupling_eV": 7.18, "spin_orbit_coupling_included": false, "bare_ionisation_energy_eV": 7.6, "bare_electron_affinity_eV": -0.6}, "film": {"formula": "PtCoO2", "space_group": "R-3m", "lattice_lengths_A": [2.815, 2.815, 17.819], "face": "(0001)", "cells_in_the_ending": 1, "outer_planes_before_relaxing": "Pt, O at 2.0 Å, Co at 3.0 Å", "on_the_relaxed_bare_face": "each element's outermost atom lies at a depth of 0.0 Å for Pt, 2.1 Å for O and 3.1 Å for Co", "note": "The lattice lengths are the unstrained crystal's, and the bare levels the strained film's.", "bare_work_function_eV": 5.51}, "fit": "3 cells of PtCoO₂(0001) on 1 of Al₂O₃(0001), with [10-10] along [1-210], in 19.5 Å² and 64 atoms; the film is strained by −2.6% and −2.6% in the plane and +1.2% along its normal", "values": {"electron_barrier_eV": 3.27, "hole_barrier_eV": 4.92, "work_of_separation_J_per_m2": 2.26, "shortest_distance_across_A": 2.34, "interface_dipole_eV": 2.83}, "standard_errors": {}, "definitions": {"electron_barrier_eV": "The substrate's conduction edge less the Fermi level.", "hole_barrier_eV": "The Fermi level less the substrate's valence edge.", "work_of_separation_J_per_m2": "The energy to part the interface into two relaxed slabs, with the film still strained.", "shortest_distance_across_A": "The shortest distance between an atom of the substrate and one of the film.", "interface_dipole_eV": "How far joining raises the film's levels against the substrate's, from where a common vacuum level puts them."}, "search": ["the learned potential PET-MAD, with D3's dispersion, relaxed 32 placings of 2 pairs of endings, and has a work of separation of 2.63 J/m² for this one", "Al₂O₃ ends, before relaxing and in one cell of its face, in Al, O₃ at 0.8 Å, Al at 1.7 Å, Al at 2.2 Å", "PtCoO₂ ends, before relaxing and in one cell of its face, in Pt, O at 2.0 Å, Co at 3.0 Å"], "other_endings": ["in the same DFT with PtCoO₂ ending in O, Co at 1.0 Å, O at 1.9 Å, which ranks 0.75 J/m² behind: electron barrier 7.07 eV, hole barrier 1.13 eV, dipole +1.47 eV and work of separation 1.60 J/m², with a bare work function of 7.94 eV for PtCoO₂ and O–Al nearest across (its joined cell's furthest atom, of Al, moved 0.30 Å)"], "bonding": "shortest distance across 2.34 Å (Pt–O, the film's atom first); contacts within 1.17 times their covalent radii and 0.7 Å of both atoms' shortest: Pt–O 15.4 per nm² at 2.34–2.36 Å, Pt–Al 15.4 per nm² at 2.46 Å", "structure": {"cell_A": [[4.749, 0.0, 0.0], [-2.375, 4.113, 0.0], [0.0, 0.0, 40.96]], "symbols": "Al O O O Al Al O O O Al Al O O O Al Al O O O Al Al O O O Al Al O O O Al Al O O O Al Al O O O Al O Co O Pt O Co O Pt O Co O Pt O Co O Pt O Co O Pt O Co O Pt", "substrate_atoms": 40, "positions_from_the_learned_potential_A": [[0.0, 2.74, 6.7], [0.8, 1.27, 6.89], [3.25, 0.06, 6.89], [3.07, 2.78, 6.89], [2.37, 1.37, 7.77], [2.37, 4.11, 8.04], [1.64, 0.09, 9.04], [3.85, 1.37, 9.04], [1.63, 2.65, 9.04], [0.0, 2.74, 9.91], [2.37, 1.37, 10.37], [0.73, 4.0, 11.21], [-1.45, 2.74, 11.21], [0.73, 1.48, 11.21], [2.37, 4.11, 12.05], [0.0, 2.74, 12.53], [1.65, 2.85, 13.37], [-0.92, 4.11, 13.37], [4.02, 1.26, 13.37], [2.37, 1.37, 14.21], [0.0, 0.0, 14.69], [3.1, 2.63, 15.53], [0.92, 1.37, 15.53], [3.1, 0.11, 15.53], [-0.0, 2.74, 16.37], [2.37, 1.37, 16.85], [-0.73, 1.48, 17.69], [1.45, 2.74, 17.69], [-0.73, 4.0, 17.69], [4.75, 0.0, 18.51], [-0.0, 2.74, 19.0], [0.74, 1.27, 19.86], [3.28, 0.01, 19.86], [3.11, 2.84, 19.86], [2.37, 1.37, 20.82], [0.0, 0.0, 21.09], [1.57, 0.1, 22.0], [3.88, 1.31, 22.0], [1.67, 2.71, 22.0], [0.0, 2.74, 22.51], [2.39, 1.37, 34.26], [1.59, 2.74, 33.36], [0.8, 4.11, 32.32], [0.8, 4.11, 30.36], [3.17, 0.0, 28.34], [2.38, 1.37, 27.36], [1.59, 2.74, 26.36], [1.65, 2.74, 24.34], [0.01, 2.74, 34.26], [-0.78, 4.11, 33.36], [0.8, 1.37, 32.32], [0.8, 1.37, 30.36], [0.79, 1.38, 28.34], [0.0, 2.74, 27.35], [1.58, 0.01, 26.36], [1.56, 0.06, 24.35], [-2.36, 4.11, 34.26], [-0.78, 1.37, 33.36], [-1.57, 2.74, 32.32], [-1.58, 2.74, 30.36], [-1.58, 2.74, 28.34], [0.0, 0.0, 27.36], [3.96, 1.37, 26.36], [3.92, 1.32, 24.35]], "relaxed_positions_A": [[0.0, 2.74, 6.7], [0.8, 1.27, 6.89], [3.25, 0.06, 6.89], [3.07, 2.78, 6.89], [2.37, 1.37, 7.77], [2.37, 4.11, 8.04], [1.64, 0.09, 9.04], [3.85, 1.37, 9.04], [1.63, 2.65, 9.04], [0.0, 2.74, 9.91], [2.37, 1.37, 10.37], [0.73, 4.0, 11.21], [-1.45, 2.74, 11.21], [0.73, 1.48, 11.21], [2.37, 4.11, 12.05], [0.0, 2.74, 12.53], [1.65, 2.85, 13.37], [-0.92, 4.11, 13.37], [4.02, 1.26, 13.37], [2.37, 1.37, 14.21], [0.0, 0.0, 14.69], [3.1, 2.63, 15.53], [0.92, 1.37, 15.53], [3.1, 0.11, 15.53], [0.0, 2.74, 16.37], [2.37, 1.37, 16.85], [-0.73, 1.48, 17.69], [1.45, 2.74, 17.69], [-0.73, 4.0, 17.69], [4.75, 0.0, 18.52], [0.0, 2.74, 19.01], [0.74, 1.27, 19.86], [3.28, 0.01, 19.86], [3.1, 2.84, 19.86], [2.38, 1.37, 20.84], [0.0, 0.0, 21.1], [1.57, 0.1, 22.0], [3.88, 1.32, 21.99], [1.67, 2.71, 22.0], [-0.0, 2.74, 22.52], [2.38, 1.37, 34.29], [1.59, 2.74, 33.39], [0.8, 4.11, 32.35], [0.79, 4.11, 30.38], [3.17, -0.0, 28.37], [2.37, 1.37, 27.38], [1.58, 2.74, 26.37], [1.65, 2.74, 24.35], [0.01, 2.74, 34.29], [-0.78, 4.11, 33.39], [0.8, 1.37, 32.35], [0.79, 1.37, 30.38], [0.79, 1.37, 28.37], [0.0, 2.74, 27.38], [1.58, -0.01, 26.37], [1.55, 0.06, 24.35], [-2.36, 4.11, 34.29], [-0.78, 1.37, 33.39], [-1.57, 2.74, 32.35], [-1.58, 2.74, 30.38], [-1.58, 2.74, 28.37], [0.0, -0.0, 27.38], [3.96, 1.37, 26.37], [3.93, 1.32, 24.35]], "largest_force_eV_per_A": 0.019}, "run_times": ["structure search with the learned potential PET-MAD and D3 (64 atoms): 119 s on 16 vCPUs (Intel Xeon).", "r²SCAN+rVV10 potentials and edges of a bulk crystal in our DFT code (10 atoms): 8 s on 16 vCPUs (AMD EPYC).", "HSE06 band edges of a bulk crystal in our DFT code (10 atoms): 20 s on 16 vCPUs (Intel Xeon).", "r²SCAN+rVV10 relaxation of a slab in our DFT code, 5 runs (24 to 64 atoms): 22 to 196 s each on 16 vCPUs (AMD EPYC, Intel Xeon).", "r²SCAN+rVV10 single point of a slab in our DFT code, 5 runs (24 to 64 atoms): 17 to 99 s each on 16 vCPUs (AMD EPYC, Intel Xeon)."]}